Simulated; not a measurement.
{"material": "Fd-3m LaRh₂(111) on Cmc2₁ Si₂N₂O(110)", "family": "metals on semiconductors and insulators", "design": {"substrate": "Si2N2O", "film": "LaRh2", "fit": 1}, "method": "One abrupt interface between two stoichiometric slabs in vacuum, at 0 K, with the film strained to the substrate. Indices are on the axes of each space group's standard setting. Each crystal was relaxed beforehand in r²SCAN+rVV10 in VASP. The learned potential PET-MAD ranked its faces and endings, and with D3 chose the arrangement, and but for magnetic metals and some other magnets set the film's thinning and inner displacements and each slab's far face, which DFT holds as they are. r²SCAN+rVV10 in our DFT code (PAW, 480 eV, dipole correction) relaxed up to 6 Å on each side of the interface, and the same atoms of each slab alone, for up to three pairs of endings. The values are those of the pair with the highest work of separation less the cost of its two cuts, which is the potential's less what the bare slabs gain in DFT. Band edges are those of the unstrained bulk crystals in HSE06, plus any spin–orbit shift from r²SCAN in VASP, lined up by the atoms' potentials in each slab's middle, and followed to the interface along any field there.", "check_against_measurements": {"summary": "The barriers were compared with published measurements on 249 pairs, whatever face was measured and with a pair's two barriers related by its measured gap, and were 0.45 eV off for electrons and 0.53 for holes (root mean square), with the largest misses on wide gaps. Their differences between two substrates under one metal beat predicting none, though for electrons only narrowly without the gaps of over 5 eV, but those between two metals on one substrate didn't: they were 0.44 eV off against 0.38, though 70% of those measured at 0.2 eV or more had the right sign. The works were compared with those of 62 pairs, mostly from liquid drops on ceramics or glass and then raised by 28% (the median by which the solid metals' calculated surface energies exceed their liquids' measured surface tensions), and were 0.76 J/m² too high on average, most of all on nitrides, SiC and diamond, and their differences were worse than predicting none (1.04 against 0.54 J/m²). The dipole is unchecked. Where two metals' barriers were calculated to differ by 0.65 eV or more, the measured difference was typically a third of that, so a ranking of metals is the calculation's, and may not hold in real contacts. The 25 electron barriers that were calculated at 0.6 eV or less, with 1.5 eV or more for holes, were 0.5 eV too low on average. About a fifth of the library was added after this comparison: most of its magnets, ordered alloys and semimetals, every crystal of over 24 atoms, and those with Pr, Nd or a noble gas. Eleven electron barriers with those metals, seven of them Cr's, were then 0.77 eV off, or 0.43 without Cr on BN, which was 2.2 eV too low. Three more were stopped unfinished.", "properties": {"electron barrier": {"bar": "missed, with an error in a change of substrate of 0.63 eV, against a bar of 0.40 and 1.31 for predicting no change", "least_change_taken_as_resolved": "0.65 eV"}, "hole barrier": {"bar": "missed, with an error in a change of substrate of 0.80 eV, against a bar of 0.40 and 1.71 for predicting no change", "least_change_taken_as_resolved": "0.8 eV"}}, "failed": {"a barrier's change between two metals on one substrate": "an error of 0.44 eV, against a bar of 0.40 and 0.38 for predicting no change", "work of separation": "an error in a change of 1.04 J/m², against a bar of 0.45 and 0.54 for predicting no change"}}, "known_limit": "Against measurements of liquid metals on crystals with a gap, this method's works of separation did worse than predicting no change. They are those of ideal, clean faces, and can be many times the measured ones, above all on diamond, SiC and nitrides.", "warnings": ["Nothing tests how far the two crystals would react in time, or whether this interface could be grown. Other faces, endings or oxygen contents can give very different values."], "caution": "Some of these results are doubtful; see the notes after them.", "substrate": {"formula": "Si2N2O", "space_group": "Cmc2_1", "lattice_lengths_A": [8.874, 5.489, 4.849], "face": "(110)", "cells_in_the_ending": 1, "outer_planes_before_relaxing": "SiN, O at 0.6 Å, N at 1.2 Å, Si₂ at 1.6 Å", "on_the_relaxed_bare_face": "each element's outermost atom lies at a depth of 0.0 Å for N, 0.4 Å for Si and 0.5 Å for O", "hse06_gap_eV": 6.65, "r2scan_rvv10_gap_without_spin_orbit_coupling_eV": 5.54, "spin_orbit_coupling_included": false, "bare_ionisation_energy_eV": 7.83, "bare_electron_affinity_eV": 1.18}, "film": {"formula": "LaRh2", "space_group": "Fd-3m", "lattice_lengths_A": [7.628, 7.628, 7.628], "face": "(111)", "cells_in_the_ending": 1, "outer_planes_before_relaxing": "La, Rh₃ at 1.7 Å", "on_the_relaxed_bare_face": "each element's outermost atom lies at a depth of 0.0 Å for La and 1.4 Å for Rh", "note": "The lattice lengths are the unstrained crystal's, and the bare levels the strained film's.", "bare_work_function_eV": 2.09}, "fit": "2 cells of LaRh₂(111) on 2 of Si₂N₂O(110), with [10-1] along [1-10], in 50.6 Å² and 116 atoms; the film is strained by +3.8% and −3.3% in the plane and +0.1% along its normal", "values": {"electron_barrier_eV": 2.87, "hole_barrier_eV": 3.78, "work_of_separation_J_per_m2": 2.96, "shortest_distance_across_A": 2.31, "interface_dipole_eV": -1.96}, "standard_errors": {}, "definitions": {"electron_barrier_eV": "The substrate's conduction edge less the Fermi level.", "hole_barrier_eV": "The Fermi level less the substrate's valence edge.", "work_of_separation_J_per_m2": "The energy to part the interface into two relaxed slabs, with the film still strained.", "shortest_distance_across_A": "The shortest distance between an atom of the substrate and one of the film.", "interface_dipole_eV": "How far joining raises the film's levels against the substrate's, from where a common vacuum level puts them."}, "search": ["the learned potential PET-MAD, with D3's dispersion, relaxed 32 placings of 2 pairs of endings, and has a work of separation of 3.09 J/m² for this one", "Si₂N₂O ends, before relaxing and in one cell of its face, in SiN, O at 0.6 Å, N at 1.2 Å, Si₂ at 1.6 Å", "LaRh₂ ends, before relaxing and in one cell of its face, in La, Rh₃ at 1.7 Å"], "other_endings": ["in the same DFT with LaRh₂ ending in Rh, La at 0.6 Å, Rh₃ at 2.2 Å, which ranks 0.15 J/m² behind: electron barrier 3.15 eV, hole barrier 3.50 eV, dipole −1.64 eV and work of separation 2.80 J/m², with a bare work function of 2.69 eV for LaRh₂ and Rh–N nearest across (its joined cell's furthest atom, of Rh, moved 2.30 Å; less sure, for a rearranged joined cell and a rearranged bare slab)"], "bonding": "shortest distance across 2.31 Å (Rh–Si, the film's atom first); contacts within 1.17 times their covalent radii and 0.7 Å of both atoms' shortest: Rh–Si 4.0 per nm² at 2.31–2.33 Å, La–O 5.9 per nm² at 2.56–3.12 Å, La–N 15.8 per nm² at 2.68–3.16 Å, La–Si 4.0 per nm² at 3.08–3.24 Å", "structure": {"cell_A": [[0.0, 5.217, 0.0], [-9.698, 0.0, 0.0], [0.0, 0.0, 44.8]], "symbols": "N Si O N Si Si N O Si N N Si O N Si Si N O Si N N Si O N Si Si N O Si N N Si O N Si Si N O Si N N Si O N Si Si N O Si N N Si O N Si Si N O Si N N Si O N Si Si N O Si N N Si O N Si Si N O Si N Rh La Rh Rh Rh La Rh La Rh Rh Rh La Rh La Rh Rh Rh La Rh La Rh Rh Rh La Rh La Rh Rh Rh La Rh La Rh Rh Rh La", "substrate_atoms": 80, "positions_from_the_learned_potential_A": [[-4.12, 2.26, 7.12], [-2.62, 2.62, 7.53], [-2.03, 4.1, 7.64], [-1.67, 1.46, 8.28], [-9.67, 1.68, 8.52], [-2.42, 0.01, 8.8], [-4.1, 0.19, 9.09], [-4.63, 2.77, 9.75], [-0.0, 4.31, 10.2], [-1.68, 4.71, 10.26], [-4.1, 4.51, 11.74], [-2.43, 4.88, 11.81], [-2.17, 1.17, 12.34], [-1.68, 3.77, 12.9], [-0.0, 4.01, 13.21], [-2.43, 2.33, 13.45], [-4.1, 2.56, 13.77], [-4.59, 5.16, 14.33], [-0.0, 1.45, 14.86], [-1.68, 1.84, 14.93], [-4.1, 1.61, 16.4], [-2.43, 1.99, 16.47], [-2.17, 3.5, 17.0], [-1.68, 0.89, 17.56], [-0.0, 1.12, 17.88], [-2.43, 4.66, 18.12], [-4.1, 4.89, 18.43], [-4.59, 2.27, 19.0], [-0.0, 3.78, 19.51], [-1.67, 4.18, 19.61], [-4.09, 3.94, 21.06], [-2.44, 4.38, 21.13], [-2.26, 0.7, 21.66], [-1.7, 3.33, 22.33], [-9.69, 3.55, 22.55], [-2.42, 1.8, 22.85], [-4.06, 2.16, 23.28], [-4.55, 4.75, 23.62], [-9.68, 1.12, 24.5], [-1.66, 1.37, 24.3], [-8.97, 2.26, 7.12], [-7.47, 2.62, 7.53], [-6.88, 4.1, 7.64], [-6.52, 1.46, 8.28], [-4.82, 1.68, 8.52], [-7.27, 0.01, 8.8], [-8.95, 0.19, 9.09], [-9.48, 2.77, 9.75], [-4.85, 4.31, 10.2], [-6.53, 4.71, 10.26], [-8.95, 4.51, 11.74], [-7.28, 4.88, 11.81], [-7.02, 1.17, 12.34], [-6.52, 3.77, 12.9], [-4.85, 4.01, 13.21], [-7.27, 2.33, 13.45], [-8.95, 2.56, 13.77], [-9.44, 5.16, 14.33], [-4.85, 1.45, 14.86], [-6.52, 1.84, 14.93], [-8.95, 1.61, 16.4], [-7.27, 1.99, 16.47], [-7.02, 3.5, 17.0], [-6.52, 0.89, 17.56], [-4.85, 1.12, 17.88], [-7.27, 4.66, 18.12], [-8.95, 4.89, 18.43], [-9.44, 2.27, 19.0], [-4.84, 3.78, 19.52], [-6.52, 4.16, 19.59], [-8.95, 3.93, 21.06], [-7.29, 4.37, 21.1], [-7.16, 0.71, 21.55], [-6.53, 3.32, 22.28], [-4.82, 3.52, 22.56], [-7.27, 1.78, 22.77], [-8.89, 2.2, 23.27], [-9.43, 4.8, 23.62], [-4.89, 1.05, 24.45], [-6.55, 1.29, 24.19], [-4.79, 4.44, 37.68], [-8.12, 4.44, 37.45], [-5.71, 3.12, 35.66], [-5.7, 0.53, 35.65], [-8.08, 1.82, 35.65], [-8.12, 4.43, 34.05], [-6.54, 1.83, 33.45], [-4.97, 4.44, 32.92], [-7.41, 0.53, 31.25], [-7.41, 3.14, 31.25], [-4.98, 1.83, 31.24], [-4.98, 4.43, 29.7], [-8.36, 4.47, 29.08], [-6.63, 1.83, 28.16], [-9.21, 3.11, 26.99], [-9.11, 0.51, 26.68], [-6.52, 4.47, 27.22], [-7.34, 4.02, 24.87], [-9.64, 1.83, 37.68], [-3.27, 1.83, 37.45], [-0.86, 0.52, 35.66], [-0.85, 3.14, 35.65], [-3.23, 4.43, 35.65], [-3.27, 1.83, 34.05], [-1.69, 4.44, 33.45], [-0.12, 1.83, 32.92], [-2.56, 3.13, 31.25], [-2.56, 0.53, 31.25], [-0.13, 4.44, 31.24], [-0.1, 1.85, 29.57], [-3.28, 1.81, 28.99], [-1.81, 4.49, 28.42], [-4.25, 0.6, 26.63], [-4.19, 3.22, 26.97], [-1.86, 1.73, 26.72], [-2.38, 4.12, 25.04]], "relaxed_positions_A": [[-4.12, 2.26, 7.12], [-2.62, 2.62, 7.53], [-2.03, 4.1, 7.64], [-1.67, 1.46, 8.28], [-9.67, 1.68, 8.52], [-2.42, 0.01, 8.8], [-4.1, 0.19, 9.09], [-4.63, 2.77, 9.75], [-0.0, 4.31, 10.2], [-1.68, 4.71, 10.26], [-4.1, 4.51, 11.74], [-2.43, 4.88, 11.81], [-2.17, 1.17, 12.34], [-1.68, 3.77, 12.9], [-0.0, 4.01, 13.21], [-2.43, 2.33, 13.45], [-4.1, 2.56, 13.77], [-4.59, 5.16, 14.33], [-0.0, 1.45, 14.86], [-1.68, 1.84, 14.93], [-4.1, 1.61, 16.4], [-2.43, 1.99, 16.47], [-2.17, 3.5, 17.0], [-1.68, 0.89, 17.56], [-0.0, 1.12, 17.88], [-2.43, 4.66, 18.12], [-4.1, 4.89, 18.43], [-4.59, 2.27, 19.0], [-0.01, 3.78, 19.53], [-1.68, 4.18, 19.61], [-4.1, 3.94, 21.06], [-2.44, 4.39, 21.14], [-2.27, 0.72, 21.62], [-1.7, 3.34, 22.32], [-9.69, 3.54, 22.57], [-2.42, 1.8, 22.85], [-4.06, 2.15, 23.28], [-4.52, 4.73, 23.63], [-9.69, 1.11, 24.52], [-1.66, 1.35, 24.27], [-8.97, 2.26, 7.12], [-7.47, 2.62, 7.53], [-6.88, 4.1, 7.64], [-6.52, 1.46, 8.28], [-4.82, 1.68, 8.52], [-7.27, 0.01, 8.8], [-8.95, 0.19, 9.09], [-9.48, 2.77, 9.75], [-4.85, 4.31, 10.2], [-6.53, 4.71, 10.26], [-8.95, 4.51, 11.74], [-7.28, 4.88, 11.81], [-7.02, 1.17, 12.34], [-6.52, 3.77, 12.9], [-4.85, 4.01, 13.21], [-7.27, 2.33, 13.45], [-8.95, 2.56, 13.77], [-9.44, 5.16, 14.33], [-4.85, 1.45, 14.86], [-6.52, 1.84, 14.93], [-8.95, 1.61, 16.4], [-7.27, 1.99, 16.47], [-7.02, 3.5, 17.0], [-6.52, 0.89, 17.56], [-4.85, 1.12, 17.88], [-7.27, 4.66, 18.12], [-8.95, 4.89, 18.43], [-9.44, 2.27, 19.0], [-4.85, 3.78, 19.53], [-6.52, 4.16, 19.59], [-8.95, 3.93, 21.06], [-7.29, 4.37, 21.12], [-7.17, 0.72, 21.53], [-6.53, 3.32, 22.28], [-4.82, 3.51, 22.57], [-7.27, 1.77, 22.77], [-8.9, 2.19, 23.27], [-9.42, 4.78, 23.63], [-4.89, 1.02, 24.45], [-6.55, 1.25, 24.19], [-4.76, 4.52, 37.73], [-8.09, 4.52, 37.5], [-5.68, 3.21, 35.71], [-5.67, 0.61, 35.69], [-8.05, 1.9, 35.7], [-8.09, 4.52, 34.1], [-6.51, 1.91, 33.5], [-4.94, 4.52, 32.97], [-7.38, 0.61, 31.3], [-7.38, 3.22, 31.29], [-4.95, 1.91, 31.29], [-4.94, 4.52, 29.76], [-8.28, 4.57, 29.14], [-6.56, 1.91, 28.28], [-9.13, 3.13, 27.04], [-9.06, 0.56, 26.7], [-6.5, 4.59, 27.21], [-7.38, 3.96, 24.94], [-9.61, 1.91, 37.73], [-3.24, 1.91, 37.5], [-0.83, 0.6, 35.71], [-0.82, 3.22, 35.69], [-3.2, 4.51, 35.7], [-3.24, 1.91, 34.1], [-1.66, 4.52, 33.5], [-0.09, 1.91, 32.97], [-2.53, 3.22, 31.3], [-2.53, 0.61, 31.29], [-0.1, 4.52, 31.29], [-0.08, 1.92, 29.66], [-3.29, 1.89, 29.09], [-1.71, 4.55, 28.5], [-4.21, 0.77, 26.64], [-4.13, 3.36, 27.04], [-1.8, 1.79, 26.87], [-2.4, 4.12, 25.1]], "largest_force_eV_per_A": 0.072}, "notes_on_the_results": {"warnings": ["The joined cell has rearranged, moving an atom of La in LaRh₂ by 2.2 Å, and another search could end elsewhere."]}, "run_times": ["structure search with the learned potential PET-MAD and D3 (116 atoms): 545 s on 16 vCPUs (AMD EPYC).", "r²SCAN+rVV10 potentials and edges of a bulk crystal in our DFT code (10 atoms): 12 s on 16 vCPUs (AMD EPYC).", "HSE06 band edges of a bulk crystal in our DFT code (10 atoms): 7 s on 16 vCPUs (AMD EPYC).", "r²SCAN+rVV10 relaxation of a slab in our DFT code, 2 runs (80 to 116 atoms): 57 to 244 s each on 16 vCPUs (AMD EPYC).", "r²SCAN+rVV10 single point of a slab in our DFT code, 2 runs (80 to 116 atoms): 40 to 235 s each on 16 vCPUs (AMD EPYC).", "r²SCAN+rVV10 relaxation of a slab in our DFT code, 3 runs (36 to 116 atoms): 332 to 832 s each on 16 vCPUs (AMD EPYC).", "r²SCAN+rVV10 single point of a slab in our DFT code, 3 runs (36 to 116 atoms): 111 to 865 s each on 16 vCPUs (AMD EPYC, Intel Xeon)."]}